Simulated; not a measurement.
{"property": "local vibrational modes of a defect", "host": "wurtzite GaN", "formula": "GaN", "defect": "P on a site of Ga", "symbol": "P_Ga", "charge": "+2", "space_group_of_the_host": "P6_3mc", "series": ["Local modes of an atom on a site of Ga in wurtzite GaN", "Local modes of P_Ga in wurtzite GaN, by charge", "Local modes of P_Ga(+2) across hosts"], "method": "Every value is calculated by DFT, and not measured, in the plane-wave PAW program VASP 6.6.1, and is in the meta-GGA r²SCAN unless it's under another method's name. The cell has 72 sites, on the lattice of r²SCAN in our DFT code, with one mean-value k-point, a cutoff of 500 eV and the PAW files Ga_d_GW, N_GW_new and P_GW. Its charge has a uniform background, and its forces no correction for that. Each run began with a rough one in PBEsol, from neutral atoms, whose mismatch in charge can set off a BRMIX warning there. The form and spin that it starts from were the lowest at this charge in HSE06, in a search of many sites, shapes and spins in our DFT code, in which this charge is stable for some Fermi levels. That leaves out states whose carrier spreads into the host's bands. Such a search misses a lower form in about 4% of cases. r²SCAN relaxed that start, and moved the light atom (P#1) by ±0.02 Å along three axes. The other force constants began as the perfect supercell's in r²SCAN, with guessed springs for new bonds. Those that a local mode needs were then calculated, by further moves along it, until at least 95% of it lay along calculated moves. That analysis is by our own code. To compare methods, the screened hybrid HSE06 and the GGAs PBEsol and RPBE were each set to relax the defect in that cell, and to move it there along the highest of those modes, up to three (only the highest of a degenerate set), allowing for a small change in their shape. All keep that one lattice. Each method's own would change its values. There is no dispersion term, spin–orbit coupling, temperature or zero-point expansion of the lattice.", "lab_check": "For modes of heavier atoms, r²SCAN passed a check against 45 measured lines in semiconductors, with none in an oxide. It found no mode for one. Its harmonic values of the rest were 2.0% off on average and 9% at worst, and its changes between defects in one host were 8% off, with the right sign in 269 of the 270 that were over 3%. HSE06 was about 2% off, and PBEsol and RPBE 3 to 4% too low. Over both H and heavier atoms, 45 isotope shifts were 4.6% off. Most of the measured lines were read in abstracts, reviews and tables, and no mode in a gap of the host's bands was among them.", "known_error": "In 95 defects in oxides, nitrides and other crystals with wide gaps, a cell of about twice this size changed local modes by 0.5% on average and 2.6% at most, but for one that relaxed otherwise. A 2×2×2 k-mesh changed those of about 120 defects by 0.2% on average and 3% at most. Harder PAW files at 950 eV changed 115 defects' modes by 0.5% on average and 7% at most. Moving every atom changed three defects' by at most 0.2%. A mode near a band's edge can count as local in one cell and not in another, and one can be missed if it's weakly localised, above all in a gap, or if it lies mostly on a displaced neighbour. Under 1,000 cm⁻¹ HSE06's values, which come from its forces, are now and then rough. ", "definitions": "A local mode here lies outside the perfect crystal's phonon bands (over 1% above their top, or in a gap and 2.5% clear of them), and has at least 30% of its kinetic energy on the light atoms and their neighbours. The defect's other atoms may have modes of their own, which are given apart, and only where they were calculated and lie over 2% above the bands. The point group is that of the atoms within about 3 Å of the defect, to 0.05 Å. Modes that it makes degenerate are given as one, at their mean, since the cell's shape and its k-points can split them, and can lower the point group too. Wavenumbers are harmonic unless they're called anharmonic, and are for each element's commonest isotope. Whether a mode shows in infrared absorption or Raman scattering isn't calculated. A light atom's force constants and own wavenumbers are with every other atom held, along its three principal axes, and aren't lines of a spectrum. Its quartiles are those of the wavenumbers among which its kinetic energy along that axis is shared once all atoms move. Inside the host's bands these are rough, since they rest mostly on the perfect crystal's force constants, and are no sharp lines. A small v is a vacancy.", "structure_in_r²SCAN": {"shape": "One P lies on a 4-fold site of Ga, with 4 N at 1.69 to 1.70 Å.", "point_group": "C3v", "atoms_Å": {"P#1": "0.000 0.000 0.000", "N#2": "-1.381 -0.802 -0.562", "N#3": "1.383 -0.799 -0.563", "N#4": "-0.001 1.600 -0.563", "N#5": "0.001 0.002 1.702"}, "largest_force_left_eV/Å": 0.004}, "electrons_in_r²SCAN": {"net_spin_μB": 0, "least_gap_within_one_spin_at_the_k_point_eV": 3.53, "energies_of_other_net_spins_above_it_unrelaxed_eV": {"2 μB": 3.49}}, "top_of_the_host's_phonon_bands_in_r²SCAN": "742 cm⁻¹, from the force constants of a perfect cell of 156 sites. Those lack the long-range field of the longest longitudinal optical waves, which may lie higher, or in a gap. Without that field a gap among the optical bands can also close, and a mode in it then isn't listed.", "local_modes": [{"r²SCAN_wavenumber_cm⁻¹": 800, "degeneracy": "unclear, as this calculation mixes a degenerate pair with a single mode beside it", "split_in_this_cell_into_cm⁻¹": [800, 800], "lies": "8% above the host's phonon bands", "shares_of_its_kinetic_energy": {"N#3": 0.31, "N#2": 0.31, "P#1": 0.2, "N#5": 0.02}, "by_method_cm⁻¹": {"r²SCAN": 800, "HSE06": 817, "PBEsol": 785, "RPBE": 797}, "methods'_range_as_%_of_their_mean": 4.0}, {"r²SCAN_wavenumber_cm⁻¹": 794, "degeneracy": "unclear, as this cell splits it from a partner, or mixes it with another mode, or its partner was missed", "lies": "7% above the host's phonon bands", "motion": "It mainly stretches N#4–P#1.", "shares_of_its_kinetic_energy": {"N#4": 0.58, "P#1": 0.22, "N#5": 0.02}, "moves_for_a_longest_of_1": {"P#1": "0.00 -0.41 0.08", "N#2": "-0.06 0.04 -0.04", "N#3": "0.05 0.03 -0.04", "N#4": "0.01 0.95 -0.32", "N#5": "0.00 0.08 0.18"}, "changes_of_bonds_with_those_moves": {"P#1–N#2": -0.11, "P#1–N#3": -0.13, "P#1–N#4": 1.41}, "direction_of_P#1's_move": "78° from the c axis", "isotopes_in_r²SCAN": [{"change": "¹⁵N in place of ¹⁴N at N#4", "wavenumber_cm⁻¹": 779, "shift_cm⁻¹": -15.2}], "by_method_cm⁻¹": {"r²SCAN": 794, "HSE06": 812, "PBEsol": 778, "RPBE": 791}, "methods'_range_as_%_of_their_mean": 4.3}, {"r²SCAN_wavenumber_cm⁻¹": 783, "degeneracy": 1, "lies": "6% above the host's phonon bands, but so near them that the longest longitudinal optical waves, which the cell lacks, may reach it", "motion": "It mainly stretches N#5–P#1.", "shares_of_its_kinetic_energy": {"N#5": 0.53, "P#1": 0.24}, "moves_for_a_longest_of_1": {"P#1": "0.00 0.00 -0.45", "N#2": "-0.02 0.00 0.08", "N#3": "-0.01 -0.01 0.07", "N#4": "0.00 0.00 0.08", "N#5": "0.02 0.00 1.00"}, "changes_of_bonds_with_those_moves": {"P#1–N#2": -0.16, "P#1–N#3": -0.18, "P#1–N#4": -0.18, "P#1–N#5": 1.45}, "direction_of_P#1's_move": "1° from the c axis", "isotopes_in_r²SCAN": [{"change": "¹⁵N in place of ¹⁴N at N#5", "wavenumber_cm⁻¹": 769, "shift_cm⁻¹": -13.9}], "by_method_cm⁻¹": {"r²SCAN": 783, "HSE06": 798, "PBEsol": 767, "RPBE": 780}, "methods'_range_as_%_of_their_mean": 4.0}, {"r²SCAN_wavenumber_cm⁻¹": 364, "degeneracy": 2, "split_in_this_cell_into_cm⁻¹": [365, 363], "lies": "in the gap between the host's phonon bands, from 342 to 538 cm⁻¹", "shares_of_its_kinetic_energy": {"P#1": 0.29, "N#2": 0.1, "N#4": 0.09, "N#3": 0.09, "N#5": 0.07}}, {"r²SCAN_wavenumber_cm⁻¹": 362, "degeneracy": 1, "lies": "in the gap between the host's phonon bands, from 342 to 538 cm⁻¹", "shares_of_its_kinetic_energy": {"P#1": 0.3, "N#5": 0.12, "N#2": 0.09, "N#3": 0.08, "N#4": 0.08}, "moves_for_a_longest_of_1": {"P#1": "-0.07 -0.21 -0.97", "N#2": "-0.12 -0.21 -0.77", "N#3": "0.02 -0.20 -0.75", "N#4": "-0.05 -0.13 -0.74", "N#5": "-0.05 -0.16 -0.92"}, "direction_of_P#1's_move": "13° from the c axis"}], "light_atoms_in_r²SCAN": [{"atom": "P#1", "neighbours_Å": {"N#2": 1.694, "N#3": 1.694, "N#4": 1.696, "N#5": 1.702}, "principal_axes": [{"axis": "-1.00 0.06 0.01", "force_constant_eV/Å²": 37.2, "own_wavenumber_cm⁻¹": 571, "quartiles_cm⁻¹": [360, 560, 800]}, {"axis": "0.06 0.99 0.12", "force_constant_eV/Å²": 36.8, "own_wavenumber_cm⁻¹": 568, "quartiles_cm⁻¹": [360, 560, 790]}, {"axis": "0.00 -0.12 0.99", "force_constant_eV/Å²": 35.7, "own_wavenumber_cm⁻¹": 560, "quartiles_cm⁻¹": [360, 540, 780]}]}], "bonds_by_method_Å": {"mean from P#1 to N#2, N#3, N#4 and N#5": {"r²SCAN": 1.696, "HSE06": 1.695, "PBEsol": 1.705, "RPBE": 1.701}}, "host_crystal": {"primitive_cell_Å": ["3.1839 0.0000 0.0000", "-1.5920 2.7574 0.0000", "0.0000 0.0000 5.1846"], "supercell_matrices": {"72 sites": [[-2, 1, 1], [2, -1, 1], [3, 3, 1]]}}, "run_times": ["r²SCAN relaxation, force constants and local modes, in VASP, in the small cell (72 atoms): 5,811 s on 16 vCPUs (AMD EPYC).", "HSE06 relaxation and displacements, in VASP, in the small cell (72 atoms): 2,183 s on 32 vCPUs (Intel Xeon).", "PBEsol relaxation and displacements, in VASP, in the small cell (72 atoms): 680 s on 16 vCPUs (AMD EPYC).", "RPBE relaxation and displacements, in VASP, in the small cell (72 atoms): 506 s on 16 vCPUs (Intel Xeon).", "r²SCAN single point at another spin, in VASP, in the small cell (72 atoms): 126 s on 16 vCPUs (AMD EPYC)."]}